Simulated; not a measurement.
{"property": "ideal shear strength", "host": "TiO2", "host_structure": "rutile-type", "load": "shear on (1 1 0) along [0 0 1]", "series": ["Ideal strengths of rutile-type TiO2", "The ideal strength of rutile-type crystals in shear on (1 1 0) along [0 0 1]"], "definition": "The crystal's (1 1 0) planes, whose normal is z, are sheared evenly towards [0 0 1], which is x, with its atoms and the other five stresses relaxed. The ideal strength is the first peak of the true stress against the engineering strain, along a path that keeps the cell's periodicity and the symmetry that the load leaves. It is an upper bound for a crystal with no defects, and real ones usually fail far below it.", "method": "r²SCAN, PBEsol and RPBE each relaxed the crystal and followed its own path, in VASP 6.6.1 (a patched build), in a cell of 6 atoms with 432 k-points and Gaussian smearing of 0.07 eV. All values are from plane waves to 600 eV and the PAW datasets Ti_sv_GW and O_GW_new. Stresses were corrected for the basis's Pulay stress. An optimiser of ours relaxed whatever the load's symmetry leaves free, until what was left should change the stress by about 1% or 0.02 GPa, though a point, even the peak, can be some 6% high where the crystal is about to give way. The highest point was then nudged, within that symmetry, and relaxed again more tightly. A fall of under 2% or 0.03 GPa isn't counted as a peak. The peak is the highest calculated point, so its strain can be off by half a step, and its stress can be about 2% low. HSE06 is a single point at r²SCAN's peak, on 54 k-points. Its stress is the slope of its energy along that path, with r²SCAN's change to the finer mesh added, so it only estimates its own peak. The runs had no spin. r²SCAN's path was tested near its highest stress, and further back if it was unstable there. The test took the phonons by finite displacements (Phonopy), at the 4 wavevectors of a supercell of 24 atoms with 32 k-points, and long waves in every direction from the elastic constants under that stress. It misses instabilities at other wavevectors, and any that has healed by that strain. Wavevectors are in the conventional cell's reciprocal vectors. A long wave's stiffness isn't given where a phonon at Γ is imaginary. Gaps are those on the k-mesh. There is no spin–orbit coupling, zero-point motion or temperature.", "known_errors": "On the cases calculated so far, the main method missed its check against published measurements, most of them taken from abstracts or at second hand: a crystal's lowest limit in shear differed from the stress at an indenter's first pop-in by 38% (1.9 GPa) at the median of 22 crystals, and was the higher in 12, and the order was right in 83% of the pairs whose measurements differ by over 30%. In a sample of cases, a finer k-mesh with less smearing moved most peaks by under 1%, but several metals' by up to 7%. Where a curve pauses, the mesh can also decide whether that pause counts as the first peak, and so change the value severalfold. Single points in a second code, our DFT code, on the same structures gave most peak stresses within 2%, and all over 1 GPa within 6%. Where PBEsol's peak was estimated in the same way as HSE06's, as a test, it missed that functional's own by 1% at the median, but by over 10% in a few cases.", "peak_stress_GPa": {"r2SCAN": 23.2, "PBEsol": 21.5, "RPBE": 19.2, "HSE06": 23.7}, "agreement": "The methods span 4.5 GPa, or 21% of their mean size.", "strain_at_the_peak_percent": {"r2SCAN": 24.5, "PBEsol": 24.5, "RPBE": 22.9}, "how_the_path_ends": {"r2SCAN, PBEsol and RPBE": "The stress passes through a smooth peak."}, "earlier_instability": "In r²SCAN the path becomes unstable at about 2.4% strain and 3.1 GPa, which is 13% of its highest stress, by a soft phonon at Γ. Beyond that the crystal would leave this path. It may fail there, or turn into a less symmetric form that carries more, which wasn't followed.", "peak_stress_over_modulus_under_this_load_r2SCAN": 0.181, "unstrained_crystal": {"space_group": "P4_2/mnm (136)", "conventional_cell_to_which_the_indices_refer": {"r2SCAN": {"a_ang": 4.597, "c_ang": 2.953}, "PBEsol": {"a_ang": 4.592, "c_ang": 2.939}, "RPBE": {"a_ang": 4.687, "c_ang": 2.979}}, "modulus_under_this_load_from_the_elastic_constants_r2SCAN_GPa": 128, "the_same_from_a_parabola_through_the_path's_first_three_points_r2SCAN_GPa": 128, "structure_r2SCAN": {"cell_ang": [[0.0, 3.25, 3.25], [0.0, -3.25, 3.25], [2.953, 0.0, 0.0]], "atoms_ang": ["Ti 0.000 0.000 0.000", "Ti 1.476 0.000 3.250", "O 0.000 0.000 1.981", "O 0.000 0.000 4.520", "O 1.476 -1.981 3.250", "O 1.476 1.981 3.250"]}}, "path_r2SCAN": {"columns": ["strain_percent", "stress_GPa", "energy_meV_per_atom", "volume_change_percent", "strain_along_z_percent", "the_Ti–O_bond_that_stretches_most_ang", "gap_eV"], "rows": ["0.0 | 0.0 | 0.0 | 0.0 | 0.0 | 1.981 | 2.21", "1.4 | 1.79 | 0.8 | 0.0 | 0.0 | 1.981 | 2.21", "3.5 | 4.48 | 5.1 | 0.0 | 0.0 | 1.983 | 2.2", "7.0 | 8.87 | 20.3 | 0.1 | 0.2 | 1.991 | 2.16", "10.5 | 13.1 | 45.4 | 0.3 | 0.4 | 2.004 | 2.11", "14.0 | 17.0 | 80.0 | 0.5 | 0.8 | 2.024 | 2.05", "17.5 | 20.2 | 123.1 | 0.8 | 1.3 | 2.053 | 1.93", "21.0 | 22.5 | 173.5 | 1.1 | 2.0 | 2.095 | 1.8", "24.5 | 23.2 | 227.9 | 1.7 | 2.8 | 2.153 | 1.65", "26.2 | 22.7 | 255.3 | 1.9 | 3.3 | 2.188 | 1.58", "28.0 | 21.6 | 281.7 | 2.3 | 3.8 | 2.228 | 1.52"]}, "tests_of_stability_r2SCAN": {"columns": ["strain_percent", "lowest_phonon", "stiffness_of_the_softest_long_wave_GPa"], "rows": ["1.4 | 1.37 THz at q = (0.5, 0.5, 0) | 46.7", "3.5 | 1.76i THz at Γ | –", "7.0 | 4.32i THz at Γ | –", "14.0 | 7.81i THz at Γ | –", "21.0 | 10.70i THz at q = (0.5, 0.5, 0) | –"]}, "path_PBEsol_strain_percent_and_stress_GPa": "0.0 0.0; 1.4 1.67; 3.5 4.18; 7.0 8.29; 10.5 12.3; 14.0 15.9; 17.5 18.9; 21.0 21.0; 24.5 21.5; 26.2 20.9; 28.0 19.9", "path_RPBE_strain_percent_and_stress_GPa": "0.0 0.0; 1.4 1.56; 3.5 3.86; 7.0 7.64; 10.5 11.2; 14.0 14.5; 17.5 17.2; 21.0 18.9; 22.9 19.2; 24.5 19.0; 25.4 18.6; 26.2 18.2; 28.0 17.0", "at_the_highest_stress_r2SCAN": {"space_group": "C2/m (12)", "stresses_xx_yy_zz_yz_xz_xy_GPa_tension_positive": [0.03, 0.03, 0.04, 0.0, 23.2, 0.0], "bonds_in_the_cell_with_their_lengths_unstrained_and_here_ang": ["2 Ti–O: 1.98 to 2.15", "2 Ti–O: 1.95 to 2.02", "2 Ti–O: 1.98 to 2.02", "4 Ti–O: 1.95 to 1.93", "2 Ti–O: 1.95 to 1.86"], "structure": {"cell_ang": [[0.796, 3.311, 3.342], [0.796, -3.311, 3.342], [2.866, 0.0, 0.0]], "atoms_ang": ["Ti 0.000 0.000 0.000", "Ti 2.229 0.000 3.342", "O 0.687 0.000 2.041", "O 0.906 0.000 4.644", "O 2.229 -2.018 3.342", "O 2.229 2.018 3.342"]}}, "gaps_there_on_HSE06's_mesh_eV": {"HSE06": 2.92, "r2SCAN": 1.85}, "run_times": ["r²SCAN relaxation of the crystal, in VASP (6 atoms): 274 s on 16 vCPUs (AMD EPYC).", "r²SCAN relaxations along the path, in VASP (6 atoms): 867 s on 16 vCPUs (AMD EPYC).", "HSE06 single point at the peak, in VASP (6 atoms): 640 s on 32 vCPUs (AMD EPYC).", "r²SCAN single point at the peak, in VASP (6 atoms): 25 s on 16 vCPUs (AMD EPYC).", "r²SCAN phonons and stiffness of the unstrained crystal, in VASP (24 atoms): 652 s on 32 vCPUs (AMD EPYC).", "r²SCAN phonons and stiffness of the strained crystal, in VASP, 5 runs (24 atoms): 1,299 to 2,487 s each on 32 vCPUs (AMD EPYC).", "PBEsol relaxation of the crystal, in VASP (6 atoms): 53 s on 16 vCPUs (AMD EPYC).", "PBEsol relaxations along the path, in VASP (6 atoms): 436 s on 16 vCPUs (AMD EPYC).", "RPBE relaxation of the crystal, in VASP (6 atoms): 63 s on 16 vCPUs (AMD EPYC).", "RPBE relaxations along the path, in VASP (6 atoms): 616 s on 16 vCPUs (Intel Xeon)."]}